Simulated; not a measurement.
{"series": "Adsorption of the hydrides of C, N, O and F on α-cristobalite SiO₂(101) with 4.9 Si–CH₃ per nm²", "what_changes": "the element", "about": "These values are gathered from the members' own records, and the series may have further members that aren't given here. A pair of members is compared in the methods that have both. The methods disagree on it if two put it in opposite orders, each by more than any stated margin, and it's otherwise too close to tell if one is within that margin. Signs are counted likewise. A percentage is null where the mean size is within the margin. Agreement between methods doesn't show that they're right.", "quantities": [{"quantity": "adsorption energy, in eV", "methods_and_checks": ["Plane-wave PAW DFT, with one adsorbate in a periodic slab's cell. A learned potential proposed the poses, r²SCAN+rVV10 relaxed the best, and the other functionals took its lowest structure, which they relaxed again on metals and left as it was elsewhere, so another form may be lower in them. Each value is for the lowest structure found in which the adsorbate stays whole, counted from the clean slab and the free adsorbate, and is negative for binding. A member that reacted in every start, or in effect in its lowest structure, is missing. Reactions weren't searched for and no barrier was calculated, so a member with no remark on a lower product may be only metastable too. Members can also differ in their cell, as each one's coverage shows, and unlike surfaces in their slab's thickness and in how fully they're ended."], "members": [{"member": "CH4", "note": "0.6 per nm²; no bond to the surface; its class is unchecked against measurements", "r²SCAN+rVV10": -0.13, "rev-vdW-DF2": -0.12, "RPBE-D3": -0.17, "HSE06-D3": -0.15, "ωB97M-V": -0.15}, {"member": "NH3", "note": "0.6 per nm²; no bond to the surface; its class is unchecked against measurements", "r²SCAN+rVV10": -0.27, "rev-vdW-DF2": -0.21, "RPBE-D3": -0.27, "HSE06-D3": -0.24, "ωB97M-V": -0.28}, {"member": "H2O", "note": "0.6 per nm²; hydrogen-bonded; its class is unchecked against measurements", "r²SCAN+rVV10": -0.4, "rev-vdW-DF2": -0.31, "RPBE-D3": -0.34, "HSE06-D3": -0.33, "ωB97M-V": -0.37}, {"member": "HF", "note": "0.6 per nm²; hydrogen-bonded; its class is unchecked against measurements", "r²SCAN+rVV10": -0.47, "rev-vdW-DF2": -0.4, "RPBE-D3": -0.36, "HSE06-D3": -0.38, "ωB97M-V": -0.42}], "agreement": {"margin": 0.05, "all methods": {"on_each_member's_sign": {"agree": 4, "disagree": 0}, "on_each_pair's_order": {"agree": 5, "disagree": 0, "too_close_to_tell": 1}}, "rev-vdW-DF2 against r²SCAN+rVV10": {"on_each_member's_sign": {"agree": 4, "disagree": 0}, "on_each_pair's_order": {"agree": 6, "disagree": 0}, "mean_difference": 0.0575, "mean_absolute_difference_as_percent_of_the_mean_size": 18.1, "mean_absolute_difference_in_changes_between_members_as_percent_of_their_mean_size": 21.7}, "RPBE-D3 against r²SCAN+rVV10": {"on_each_member's_sign": {"agree": 4, "disagree": 0}, "on_each_pair's_order": {"agree": 5, "disagree": 0, "too_close_to_tell": 1}, "mean_difference": 0.0325, "mean_absolute_difference_as_percent_of_the_mean_size": 16.5, "mean_absolute_difference_in_changes_between_members_as_percent_of_their_mean_size": 44.3}, "HSE06-D3 against r²SCAN+rVV10": {"on_each_member's_sign": {"agree": 4, "disagree": 0}, "on_each_pair's_order": {"agree": 5, "disagree": 0, "too_close_to_tell": 1}, "mean_difference": 0.0425, "mean_absolute_difference_as_percent_of_the_mean_size": 16.5, "mean_absolute_difference_in_changes_between_members_as_percent_of_their_mean_size": 32.2}, "ωB97M-V against r²SCAN+rVV10": {"on_each_member's_sign": {"agree": 4, "disagree": 0}, "on_each_pair's_order": {"agree": 5, "disagree": 0, "too_close_to_tell": 1}, "mean_difference": 0.0125, "mean_absolute_difference_as_percent_of_the_mean_size": 8.7, "mean_absolute_difference_in_changes_between_members_as_percent_of_their_mean_size": 21.7}}}]}